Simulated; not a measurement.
{"film": "amorphous Ga–Zn oxide (Ga:Zn = 5:1)", "defect": "one added O", "series": "Added O atoms in amorphous Ga–Zn oxide (Ga:Zn = 5:1), from site to site", "method": "Plane-wave PAW DFT in our DFT code, at the one k-point (¼, ¼, ¼) and at the film's own fixed lattice. r²SCAN found the structures, with the middle of a smooth cutoff at 330 eV in the searches and then at 540 eV. HSE06, DD-PBE0 and HISS are single points at those structures, at 510 eV. DD-PBE0 has 1/ε∞ = 0.309 of exact exchange, by the film's calculated ε∞, and HISS is a double range-separated hybrid. An even number of electrons was relaxed without spin, and then tested for a lower magnetic state in r²SCAN, but in the hybrids only at a peroxide's saddles with a narrow gap. \"HSE06, relaxed\" is no single point, but has each structure converged again in HSE06. At each charge DFT relaxed starting structures about the site. Where a first round of those gave a form of the wanted sort, with an even number of electrons, a learned potential proposed more. The lowest form of that sort was taken, which needn't be the lowest in the cell. Where hops were searched, it then settled, step by step, into any lower minimum that it reaches with its charge kept, either over less than 0.2 eV or, if that minimum is no hop away, by a way no higher than its lowest hop. The film wasn't annealed about it. At −2 the added O is an oxide ion like the rest, and is taken to be the one that is left over when all O are matched to the perfect film's sites by the least movement. At 0 two O are bonded, as a peroxide. The first starts lay within about 3.5 Å of the chosen O, and were followed wherever they relaxed to. The charge −1, which has one hole within 4.2 Å of the added O, was searched from their forms. A single hole counts as trapped if two atoms have at least 0.45 of its spin in r²SCAN, by Hirshfeld's moments. r²SCAN tends to spread a hole, and to distort the film too little about it. It may find none where a hybrid would, and the hybrids' single points may bind one too weakly. That, or a missed form, would make the correlation energy U too low. So a hole was also relaxed in HSE06 directly, with the metals pushed back from one O near the defect, and the spin set there. It began from r²SCAN's lowest minimum, or from the form with no hole, and r²SCAN's starts may include its result. In \"HSE06, relaxed\", levels and comparisons between sites take the lower of the two forms, unless that hole went over 4.2 Å away. Where it's over 0.1 eV the lower, those comparisons leave out the other methods' values that involve this charge, as a film's means always do. They leave out those values in every method where HSE06's hole didn't stay at the defect, and r²SCAN's lies over 0.2 eV above one that spread or went elsewhere. A hop moves the defect by over 1.5 Å, or changes which anions are bonded to each other. It keeps its charge all the way, and in r²SCAN has a barrier back of at least 0.15 eV. Ways on which the charge leaves for a band weren't aimed at, and don't count. An oxide ion often moves by pushing on the next, so any O within 3 Å of it may make that move. But where the spare's own place moves no more than 1.5 Å, it's called a rearrangement, and isn't ranked among the ion's hops. A peroxide's paths were searched without spin, so a lower one on which its two holes part would be missed. A hop's barrier is r²SCAN's highest saddle over the start, with no zero-point energy or correction for images. Where it has several, those within 0.1 eV of that one were tested too, and some lower ones, as where its prefactor is large. So was every saddle at which a peroxide's bond is over 1.6 Å long, or shared with a third O, as the hybrids raise those. Its rate adds the waiting time over any of them that lengthens the wait by a quarter or more in some method. An untested one may still be the slowest. A rate is along that one way, and counts no time in any minimum but the start. A hop's end may fall further. A single hop may be undone, so these aren't the activation energies of diffusion. Climbing-image nudged elastic bands (NEBs) ran towards the likeliest neighbouring minima. A saddle was sought at each hump, and any that converged was relaxed down both sides, until saddles, or NEBs with no hump, joined the two ends, or a few rounds had run. The lowest hops found are given, with each sort of end in turn. Rates are from harmonic transition-state theory with quantum modes and no thermal expansion, times Skodje and Truhlar's tunnelling factor for a parabolic barrier. A prefactor is one saddle's rate divided by exp(−barrier/kT), so it includes the zero-point energy, which the barrier leaves out. Every method's rate has r²SCAN's prefactor, in which any other mode within 15 cm⁻¹ of zero counts as 15. The modes are the whole cell's, at the lower cutoff. Structures and charges are r²SCAN's. A way that was still unjoined after a few rounds of NEBs was dropped, unless those put it under every joined hop, in which case more were run. In, Ga and Zn count as bonded to O, F or N within 2.65, 2.35 and 2.5 Å, and to Cl within 0.35 more. Two anions are bonded within 2.1 Å, or 2.3 with Cl. A metal's count of O leaves out an added O₂. Its bond to O is broken or made if it passes that length by 0.15 Å on both sides.", "film's_making": "The film is modelled by 8 cubic, periodic and stoichiometric cells of 174 atoms, with no surface and no hydrogen of their own. A learned potential cooled each from a melt, at 10 K/ps from 1,900 to 700 K, at no pressure. r²SCAN relaxed the cells to zero pressure, though a cube keeps a shear stress of about 1 GPa, and aged them: it put a vacancy (neutral, and +2) or a proton at each O, or a hydride beside each metal atom, relaxed, undid that and relaxed again, and kept any form that was over 0.04 eV lower with no O–O or metal–metal bond. A wider search can still find lower ones. A sputtered or ALD film isn't made so, and its structure may differ.", "known_errors": "At 14 sites of seven such defects in two compositions, r²SCAN's search was repeated with about twice the starts and paths. Two, of F and Cl in an O's place, found lower starts and hadn't ended. Of the others' 14 lowest barriers, eight stayed within 0.05 eV, and six fell, by 3 to 23%, so a lower hop is often missed. Converged again in cells four times as large, in r²SCAN at the lower cutoff, 13 barriers moved by 0.06 eV (root mean square; 4% of their mean), and one of them by about 20%. Another, which moves 26 atoms, didn't converge there. At the same structures, 94 r²SCAN barriers, none of them O₂'s, differed in VASP by 0.05 eV (root mean square; 4% of their mean), and the oxide ion's by 9%. Against the RPA at the same structures, 131 barriers of F, Cl, N₂ and the oxide ion differed by 8% in r²SCAN, 4% in HSE06, 5% in DD-PBE0 and 14% in HISS (root mean squares, over their mean of 1.3 eV). But 31 of a peroxide were on average 5% under the RPA's in r²SCAN, and 28% over it in HSE06, 33% in DD-PBE0 and 55% in HISS. These defects' prefactors weren't tested, and nor was the harmonic approximation.", "lab_check": "We know of no measured barrier or rate that is surely this defect's, so these values are unchecked.", "cell": {"atoms": "Ga60 Zn12 O102", "side_Å": 12.77, "film's_density_g/cm³": 5.2}, "site": "cell 1, site 151, an O that was chosen at random, apart from its cell's others", "charges": [{"charge": "−2", "start": {"it_is": "an oxide ion", "its_anions": [{"atom": "O", "its_metals_(and_how_many_O_each_has)": "Ga at 1.84 Å (4 O), Ga at 1.98 Å (5 O), Ga at 2.02 Å (5 O)", "Bader_charge_e": -1.35}]}, "other_charges'_lowest_forms,_with_electrons_at_the_conduction_edge": {"0": {"away_Å": 2.5, "over_this_start,_with_that_move_but_no_barrier_eV": {"r²SCAN": 2.85, "HSE06": 3.29, "DD-PBE0": 4.41, "HISS": 4.25, "HSE06, relaxed": 3.36}}, "−1": {"away_Å": 0.4, "over_this_start,_with_that_move_but_no_barrier_eV": {"r²SCAN": 1.62, "HSE06": 2.02, "DD-PBE0": 2.57, "HISS": 2.46, "HSE06, relaxed": 2.06}}}, "search": "22 relaxations at neighbouring places, 14 NEBs and 21 saddles, some of which may be the same", "hops": [{"hop": "the spare oxide ion moves on", "the_spare's_place_moves,_whichever_O_takes_it,_by_Å": 5.9, "saddles_on_the_way": 4, "film's_change": {"furthest_move": "O by 2.15 Å", "move_over_0.5_Å": "13 O, 3 Zn and 6 Ga", "bonds_broken": "5 Ga–O and 2 Zn–O", "bonds_made": "7 Ga–O and 2 Zn–O"}, "saddle": {"its_unstable_mode_moves_most": "Ga", "moving_O's_metals": "Ga at 1.78 Å (4 O), Ga at 1.85 Å (6 O)", "atoms_within_3.5_Å_of_the_moving_O_xyz": "O 0.00 0.00 0.00; Ga -0.80 1.59 -0.05; Ga -1.00 -1.56 -0.07; O -1.90 -1.22 1.54; O 0.09 -2.23 -1.58; O 2.53 -1.05 0.08; O 0.31 2.64 -1.02; Ga 1.64 1.61 -1.81; Ga 1.71 -1.82 1.55; O -2.30 -0.92 -1.59; O 0.29 -2.79 0.93; Ga 1.91 -1.80 -1.63; O -2.58 1.67 -0.58; O 0.96 -0.82 2.88; O -1.13 2.48 1.58; O 2.72 1.88 -0.14; O 2.27 -0.07 -2.42; Ga -0.85 -1.18 3.04", "imaginary_wavenumber_cm⁻¹": 50}, "end": {"it_is": "an oxide ion", "its_anions": [{"atom": "O", "its_metals_(and_how_many_O_each_has)": "Ga at 1.84 Å (4 O), Zn at 1.85 Å (4 O), Ga at 1.90 Å (6 O)", "Bader_charge_e": -1.29}]}, "end_over_the_start_eV": {"r²SCAN": 0.46, "HSE06": 0.43, "DD-PBE0": 0.41, "HISS": 0.37, "HSE06, relaxed": 0.46}, "barrier_eV": {"r²SCAN": 0.67, "HSE06": 0.65, "DD-PBE0": 0.6, "HISS": 0.5, "HSE06, relaxed": 0.68}, "barrier's_range_across_methods": {"eV": 0.19, "percent_of_their_mean": 30}, "zero-point_change_eV": 0.02, "other_saddles_that_slow_it": [{"over_r²SCAN's_highest_eV": {"r²SCAN": -0.17, "HSE06": -0.13, "DD-PBE0": -0.09, "HISS": 0.03}, "imaginary_wavenumber_cm⁻¹": 84, "zero-point_change_eV": 0.0, "prefactor_THz": {"100 °C": 0.65, "250 °C": 0.7, "400 °C": 0.73}}, {"over_r²SCAN's_highest_eV": {"r²SCAN": -0.26, "HSE06": -0.21, "DD-PBE0": -0.17, "HISS": -0.07}, "imaginary_wavenumber_cm⁻¹": 45, "zero-point_change_eV": 0.0, "prefactor_THz": {"100 °C": 0.44, "250 °C": 0.47, "400 °C": 0.48}}], "rates": {"100 °C": {"prefactor_THz": 0.88, "log10_of_the_rate_per_second": {"r²SCAN": 2.8, "HSE06": 3.1, "DD-PBE0": 3.8, "HISS": 4.6, "HSE06, relaxed": 2.7}, "range_in_decades": 1.9}, "250 °C": {"prefactor_THz": 1.1, "log10_of_the_rate_per_second": {"r²SCAN": 5.5, "HSE06": 5.7, "DD-PBE0": 6.1, "HISS": 6.6, "HSE06, relaxed": 5.4}, "range_in_decades": 1.2}, "400 °C": {"prefactor_THz": 1.3, "log10_of_the_rate_per_second": {"r²SCAN": 7.0, "HSE06": 7.1, "DD-PBE0": 7.4, "HISS": 7.7, "HSE06, relaxed": 6.9}, "range_in_decades": 0.8}}, "notes": ["Its rates count the other saddles given too, while the barrier and the prefactor beside them are those of r²SCAN's highest alone. A height over it is from single points at both saddles, as the search left them, with spin tested only at a narrow gap. Relaxed HSE06 takes HSE06's.", "Much of the cell rearranges on the way, so its barrier and prefactor may depend strongly on the cell's size."]}, {"hop": "the spare oxide ion moves on", "the_spare's_place_moves,_whichever_O_takes_it,_by_Å": 2.35, "saddles_on_the_way": 1, "film's_change": {"furthest_move": "O by 2.35 Å", "move_over_0.5_Å": "4 O, 3 Ga and 1 Zn", "bonds_broken": "5 Ga–O and 2 Zn–O", "bonds_made": "3 Ga–O and 2 Zn–O"}, "saddle": {"its_unstable_mode_moves_most": "O", "moving_O's_metals": "Ga at 1.81 Å (4 O), Ga at 2.04 Å (5 O)", "atoms_within_3.5_Å_of_the_moving_O_xyz": "O 0.00 0.00 0.00; Ga -0.82 -1.27 0.99; Ga 0.24 2.02 0.09; O -0.51 1.86 -1.52; Ga -1.65 0.45 -1.84; Ga 1.62 -2.02 -0.73; O 0.13 -2.70 0.27; O -1.21 2.11 1.27; Ga 2.73 0.33 0.50; O 1.91 1.92 0.82; O -0.90 -0.59 2.72; O 0.99 -1.41 -2.39; O 2.53 -1.47 0.85; O 2.77 -0.16 -1.32; O -1.96 -1.36 -1.98; O -2.60 -1.64 0.70; Ga -0.75 1.23 2.85", "imaginary_wavenumber_cm⁻¹": 161}, "end": {"it_is": "an oxide ion", "its_anions": [{"atom": "O", "its_metals_(and_how_many_O_each_has)": "Ga at 1.87 Å (4 O), Ga at 1.89 Å (5 O), Ga at 1.96 Å (4 O)", "Bader_charge_e": -1.34}]}, "end_over_the_start_eV": {"r²SCAN": -0.37, "HSE06": -0.5, "DD-PBE0": -0.61, "HISS": -0.85, "HSE06, relaxed": -0.48}, "barrier_eV": {"r²SCAN": 0.82, "HSE06": 0.77, "DD-PBE0": 0.72, "HISS": 0.62, "HSE06, relaxed": 0.79}, "barrier's_range_across_methods": {"eV": 0.19, "percent_of_their_mean": 26}, "zero-point_change_eV": 0.05, "rates": {"100 °C": {"prefactor_THz": 0.59, "log10_of_the_rate_per_second": {"r²SCAN": 0.7, "HSE06": 1.4, "DD-PBE0": 2.1, "HISS": 3.3, "HSE06, relaxed": 1.1}, "range_in_decades": 2.6}, "250 °C": {"prefactor_THz": 0.83, "log10_of_the_rate_per_second": {"r²SCAN": 4.0, "HSE06": 4.5, "DD-PBE0": 5.0, "HISS": 5.9, "HSE06, relaxed": 4.3}, "range_in_decades": 1.9}, "400 °C": {"prefactor_THz": 0.98, "log10_of_the_rate_per_second": {"r²SCAN": 5.9, "HSE06": 6.2, "DD-PBE0": 6.6, "HISS": 7.3, "HSE06, relaxed": 6.1}, "range_in_decades": 1.4}}}], "barriers_of_the_other_hops_that_were_found,_in_r²SCAN_at_the_lower_cutoff_eV": [1.39, 1.51, 1.99, 2.41], "notes": ["r²SCAN's search also met a minimum 0.37 eV under the start, with the defect 2.3 Å away and 8 of the atoms moved by over 0.5 Å."]}, {"charge": "0", "start": {"it_is": "a peroxide ion", "bonds": ["O–O at 1.486 Å"], "its_anions": [{"atom": "O", "its_metals_(and_how_many_O_each_has)": "Ga at 1.84 Å (5 O)", "Bader_charge_e": -0.63}, {"atom": "O", "its_metals_(and_how_many_O_each_has)": "Ga at 1.87 Å (4 O), Ga at 1.93 Å (5 O)", "Bader_charge_e": -0.76}]}, "other_charges'_lowest_forms,_with_electrons_at_the_conduction_edge": {"−1": {"away_Å": 2.7, "over_this_start,_with_that_move_but_no_barrier_eV": {"r²SCAN": -1.23, "HSE06": -1.27, "DD-PBE0": -1.84, "HISS": -1.79, "HSE06, relaxed": -1.3}}, "−2": {"away_Å": 2.5, "over_this_start,_with_that_move_but_no_barrier_eV": {"r²SCAN": -2.85, "HSE06": -3.29, "DD-PBE0": -4.41, "HISS": -4.25, "HSE06, relaxed": -3.36}}}, "search": "36 relaxations at neighbouring places, 13 NEBs and 18 saddles, some of which may be the same", "hops": [{"hop": "the O–O bond passes to another pair of O", "saddles_on_the_way": 2, "film's_change": {"furthest_move": "O by 2.08 Å", "move_over_0.5_Å": "1 O and 2 Zn", "bonds_broken": "2 Ga–O and 1 Zn–O", "bonds_made": "1 Ga–O and 1 Zn–O"}, "saddle": {"its_unstable_mode_moves_most": "O", "bonds": ["O–O at 1.926 Å", "O–O at 1.947 Å"], "its_anions": [{"atom": "O", "its_metals_(and_how_many_O_each_has)": "Ga at 2.05 Å (5 O), Zn at 2.18 Å (4 O)", "Bader_charge_e": -0.61}, {"atom": "O", "its_metals_(and_how_many_O_each_has)": "Ga at 1.87 Å (4 O), Ga at 1.90 Å (5 O), Zn at 1.93 Å (5 O)", "Bader_charge_e": -1.07}, {"atom": "O", "its_metals_(and_how_many_O_each_has)": "Ga at 1.91 Å (5 O), Ga at 1.95 Å (4 O), Ga at 2.06 Å (5 O)", "Bader_charge_e": -1.07}], "moving_O's_metals": "Ga at 2.05 Å (5 O), Zn at 2.18 Å (4 O)", "atoms_within_3.5_Å_of_the_moving_O_xyz": "O 0.00 0.00 0.00; O -1.75 0.49 0.63; O 1.59 -0.28 -1.09; Ga -1.72 -0.76 -0.80; Zn 0.76 -0.79 1.88; O -0.66 -1.60 -2.08; Ga -1.59 2.35 0.66; Ga 2.00 1.55 -1.45; O -0.04 2.77 1.36; O 2.60 -0.91 1.42; Ga 2.66 -1.67 -0.24; O -1.96 -2.51 0.17; Ga 0.90 -0.89 -2.94; O -0.39 -0.19 3.19; O 0.77 2.87 -1.39; Zn -2.25 -0.13 2.39; O 1.37 -2.99 -0.47; Ga -0.46 -3.19 -0.89; O 0.22 -2.77 2.05", "imaginary_wavenumber_cm⁻¹": 318}, "end": {"it_is": "a peroxide ion", "bonds": ["O–O at 1.514 Å"], "its_anions": [{"atom": "O", "its_metals_(and_how_many_O_each_has)": "Ga at 1.88 Å (5 O), Zn at 2.41 Å (4 O)", "Bader_charge_e": -0.65}, {"atom": "O", "its_metals_(and_how_many_O_each_has)": "Ga at 1.89 Å (4 O), Zn at 1.93 Å (5 O), Ga at 2.20 Å (5 O)", "Bader_charge_e": -0.78}]}, "end_over_the_start_eV": {"r²SCAN": 0.53, "HSE06": 0.59, "DD-PBE0": 0.62, "HISS": 0.65}, "barrier_eV": {"r²SCAN": 1.03, "HSE06": 1.49, "DD-PBE0": 1.66, "HISS": 1.91, "HSE06, relaxed": 1.48}, "barrier's_range_across_methods": {"eV": 0.88, "percent_of_their_mean": 58}, "zero-point_change_eV": -0.08, "rates": {"100 °C": {"prefactor_THz": 23.0, "log10_of_the_rate_per_second": {"r²SCAN": -0.6, "HSE06": -6.8, "DD-PBE0": -9.0, "HISS": -12.5, "HSE06, relaxed": -6.6}, "range_in_decades": 11.9}, "250 °C": {"prefactor_THz": 15.0, "log10_of_the_rate_per_second": {"r²SCAN": 3.3, "HSE06": -1.2, "DD-PBE0": -2.8, "HISS": -5.3, "HSE06, relaxed": -1.0}, "range_in_decades": 8.5}, "400 °C": {"prefactor_THz": 13.0, "log10_of_the_rate_per_second": {"r²SCAN": 5.4, "HSE06": 1.9, "DD-PBE0": 0.7, "HISS": -1.2, "HSE06, relaxed": 2.0}, "range_in_decades": 6.6}}, "notes": ["At the end, relaxing in HSE06 led to another structure, with a move of 0.8 Å, so that has no value."]}], "barriers_of_the_other_hops_that_were_found,_in_r²SCAN_at_the_lower_cutoff_eV": [1.52, 1.67, 1.73, 1.82, 1.85, 2.01, 2.05], "notes": ["r²SCAN's search also met a minimum 0.32 eV under the start, with the defect 3.4 Å away and 3 of the atoms moved by over 0.5 Å.", "In r²SCAN, HSE06, DD-PBE0, HISS and relaxed HSE06, another charge's lowest form lies under the top of every hop that was found, so it may sooner change its charge in a film that has free electrons. Doing so in place may take more."]}], "note_on_the_runs": "A run of rough relaxations has up to four, with the time of all and the steps of the longest.", "run_times": ["rough r²SCAN relaxations of a search, in our DFT code, 15 runs (175 atoms): 228 to 1,552 s each on 4 vCPUs (AMD EPYC, Intel Xeon).", "rough r²SCAN bands, with their saddles and descents, in our DFT code, 27 runs (175 atoms): 516 to 7,934 s each on 4 vCPUs (AMD EPYC, AMD EPYC 9755, Intel Xeon).", "r²SCAN saddle search and single point, in our DFT code, 3 runs (175 atoms): 297 to 418 s each on 8 vCPUs (AMD EPYC 9755, Intel Xeon 6975P-C).", "single points in HSE06, DD-PBE0, HISS, with the search for lower states, in our DFT code, 6 runs (175 atoms): 37 to 46 s each on one H100.", "HSE06 saddle search and single point, in our DFT code, 3 runs (175 atoms): 24 to 31 s each on one H100.", "r²SCAN relaxation and single point, in our DFT code, 3 runs (175 atoms): 206 to 282 s each on 8 vCPUs (AMD EPYC 9755).", "HSE06 relaxation and single point, in our DFT code, 3 runs (175 atoms): 21 to 25 s each on one H100.", "the whole cell's rough r²SCAN force constants, by finite differences, in our DFT code, 8 runs (175 atoms): 166 to 198 s each on one H100.", "single points in r²SCAN, HSE06, DD-PBE0, HISS, with the search for lower states, in our DFT code, 4 runs (175 atoms): 43 to 52 s each on one H100."]}